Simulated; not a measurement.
{"series": "Adsorption of EtSH on hydroxylated Al₂O₃", "what_changes": "its form and face", "about": "These values are gathered from the members' own records, and the series may have further members that aren't given here. A pair of members is compared in the methods that have both. The methods disagree on it if two put it in opposite orders, each by more than any stated margin, and it's otherwise too close to tell if one is within that margin. Signs are counted likewise. A percentage is null where the mean size is within the margin. Agreement between methods doesn't show that they're right.", "quantities": [{"quantity": "adsorption energy, in eV", "methods_and_checks": ["Plane-wave PAW DFT, with one adsorbate in a periodic slab's cell. A learned potential proposed the poses, r²SCAN+rVV10 relaxed the best, and the other functionals took its lowest structure, which they relaxed again on metals and left as it was elsewhere, so another form may be lower in them. Each value is for the lowest structure found in which the adsorbate stays whole, counted from the clean slab and the free adsorbate, and is negative for binding. A member that reacted in every start, or in effect in its lowest structure, is missing. Reactions weren't searched for and no barrier was calculated, so a member with no remark on a lower product may be only metastable too. Members can also differ in their cell, as each one's coverage shows, and unlike surfaces in their slab's thickness and in how fully they're ended."], "members": [{"member": "hydroxylated α-Al₂O₃(0001), with 15.3 bridging OH per nm²", "note": "0.7 per nm²; hydrogen-bonded; its class is unchecked against measurements", "r²SCAN+rVV10": -0.58, "rev-vdW-DF2": -0.53, "RPBE-D3": -0.6, "HSE06-D3": -0.66, "ωB97M-V": -0.55}, {"member": "hydroxylated α-Al₂O₃(1-102), with 4.1 terminal OH and 4.1 bridging OH per nm²", "note": "0.8 per nm²; S bonded to the surface's Al at 2.45 Å, hydrogen-bonded; counted from a metastable form of the clean slab; the search also met a lower product of a reaction, at -1.25 eV in r²SCAN+rVV10; its class is unchecked against measurements", "r²SCAN+rVV10": -1.19, "rev-vdW-DF2": -1.02, "RPBE-D3": -1.06, "HSE06-D3": -1.26, "ωB97M-V": -1.08}, {"member": "amorphous Al₂O₃ with 7.2 OH per nm²", "note": "0.9 per nm²; S bonded to the surface's Al at 2.56 Å; counted from a metastable form of the clean slab; its class is unchecked against measurements", "r²SCAN+rVV10": -0.85, "rev-vdW-DF2": -0.77, "RPBE-D3": -0.8, "HSE06-D3": -0.89, "ωB97M-V": -0.86}], "agreement": {"margin": 0.05, "all methods": {"on_each_member's_sign": {"agree": 3, "disagree": 0}, "on_each_pair's_order": {"agree": 3, "disagree": 0}}, "rev-vdW-DF2 against r²SCAN+rVV10": {"on_each_member's_sign": {"agree": 3, "disagree": 0}, "on_each_pair's_order": {"agree": 3, "disagree": 0}, "mean_difference": 0.1, "mean_absolute_difference_as_percent_of_the_mean_size": 11.5, "mean_absolute_difference_in_changes_between_members_as_percent_of_their_mean_size": 19.7}, "RPBE-D3 against r²SCAN+rVV10": {"on_each_member's_sign": {"agree": 3, "disagree": 0}, "on_each_pair's_order": {"agree": 3, "disagree": 0}, "mean_difference": 0.0533, "mean_absolute_difference_as_percent_of_the_mean_size": 7.6, "mean_absolute_difference_in_changes_between_members_as_percent_of_their_mean_size": 24.6}, "HSE06-D3 against r²SCAN+rVV10": {"on_each_member's_sign": {"agree": 3, "disagree": 0}, "on_each_pair's_order": {"agree": 3, "disagree": 0}, "mean_difference": -0.0633, "mean_absolute_difference_as_percent_of_the_mean_size": 7.3, "mean_absolute_difference_in_changes_between_members_as_percent_of_their_mean_size": 6.6}, "ωB97M-V against r²SCAN+rVV10": {"on_each_member's_sign": {"agree": 3, "disagree": 0}, "on_each_pair's_order": {"agree": 3, "disagree": 0}, "mean_difference": 0.0433, "mean_absolute_difference_as_percent_of_the_mean_size": 5.7, "mean_absolute_difference_in_changes_between_members_as_percent_of_their_mean_size": 19.7}}}]}